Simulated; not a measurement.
{"formula": "Gd3ScO6", "space_group": "R-3", "property": "phonon spectrum", "method": {"name": "harmonic phonons by finite displacements in r²SCAN", "program": "The DFT code for the forces and phonopy 4.13 for the interpolation, with our own scripts for the force constants and sums", "known_error": "In our tests of r²SCAN on magnetic insulators, mostly with a U, the highest optical frequency at Γ, without any longitudinal shift, was typically 1% from the measured one and at worst 35% (17 crystals), and the entropy, which lacks the spins' part, up to 22% too low (4)."}, "notes": ["The force constants are from frozen waves at 4 distinct wavevectors, on a superlattice that is at least 13 Å across.", "The LO–TO splitting is from Born charges and ε∞ found by perturbation theory with PBEsol, on the crystal as relaxed in PBEsol, so the longitudinal modes and the highest frequency are less sure than the rest.", "The sums over the modes are given whether or not the crystal survives to each temperature, and leave out anharmonicity, thermal expansion and the spins' part.", "An instability between the calculated wavevectors could be missed, as could a weak one to a uniform strain.", "The Debye temperature is that of a Debye spectrum with the same mean frequency, and can lie far from the usual one, which rests on the sound waves.", "The dispersion's lines are in the reciprocal axes of the conventional cell, and run from Γ up to the wave that doubles the primitive cell. A point with * is interpolated, which is least sure for the lowest branches, and can make a real mode imaginary. At ζ = 0 the longitudinal modes have their shift for that direction.", "Wavevectors q are in the reciprocal axes of the conventional cell.", "The remaining notes are on the crystal's structure and ground state.", "The gap in r²SCAN is typically 20 to 30% too narrow, by our tests.", "r²SCAN can choose the wrong magnetic order, or give one to a crystal that really has none."], "values": {"has_imaginary_modes": false, "highest_frequency_cm-1": 636, "optical_frequencies_at_gamma_cm-1": [83, 83, 97, 110, 126, 126, 133, 133, 133, 149, 154, 154, 185, 202, 202, 222, 251, 251, 251, 260, 260, 263, 263, 292, 292, 295, 317, 317, 324, 324, 328, 335, 348, 355, 355, 362, 366, 366, 372, 376, 385, 385, 386, 428, 428, 438, 454, 454, 463, 463, 530, 555, 555, 560, 560, 587, 616], "frequencies_at_zone_boundary_cm-1": {"q = (1/2, 0, 1/2)": [61, 67, 70, 80, 105, 109, 111, 118, 125, 128, 131, 134, 138, 142, 161, 161, 187, 190, 232, 245, 248, 256, 261, 262, 267, 274, 276, 297, 305, 307, 316, 316, 326, 334, 336, 346, 351, 358, 362, 365, 368, 381, 386, 394, 414, 417, 432, 437, 448, 454, 461, 469, 524, 535, 555, 555, 580, 583, 611, 626], "q = (0, 1/2, 1)": [77, 83, 92, 94, 95, 102, 102, 105, 119, 121, 136, 138, 152, 153, 163, 169, 170, 187, 221, 235, 245, 247, 257, 261, 264, 277, 285, 288, 294, 299, 308, 319, 320, 333, 336, 344, 351, 355, 363, 366, 374, 388, 393, 408, 412, 416, 431, 439, 439, 452, 468, 485, 510, 542, 548, 548, 579, 597, 610, 632], "q = (0, 0, 3/2)": [77, 77, 84, 84, 100, 113, 114, 114, 120, 132, 132, 143, 143, 143, 165, 169, 169, 184, 229, 243, 243, 244, 258, 258, 271, 271, 273, 280, 280, 307, 307, 307, 307, 314, 331, 348, 352, 352, 356, 356, 385, 397, 403, 415, 415, 416, 416, 449, 449, 468, 472, 472, 501, 539, 568, 568, 571, 571, 620, 636]}, "dispersion_cm-1": {"(ζ, 0, 0)": {"ζ = 0": [0, 0, 0, 83, 83, 97, 110, 126, 126, 133, 133, 133, 149, 154, 154, 185, 202, 202, 222, 251, 251, 258, 260, 263, 263, 266, 292, 295, 298, 317, 324, 324, 328, 335, 348, 351, 355, 362, 363, 365, 365, 372, 376, 385, 386, 428, 428, 438, 450, 454, 463, 463, 530, 548, 555, 555, 560, 587, 603, 616], "ζ = 3/4*": [73, 77, 80, 90, 97, 107, 114, 115, 120, 125, 135, 137, 144, 148, 154, 169, 178, 183, 227, 245, 248, 251, 259, 261, 271, 273, 277, 285, 288, 295, 311, 321, 326, 328, 337, 340, 346, 357, 360, 365, 379, 386, 395, 402, 411, 426, 430, 435, 447, 451, 468, 477, 514, 544, 550, 564, 568, 585, 614, 632], "ζ = 3/2": [77, 83, 92, 94, 95, 102, 102, 105, 119, 121, 136, 138, 152, 153, 163, 169, 170, 187, 221, 235, 245, 247, 257, 261, 264, 277, 285, 288, 294, 299, 308, 319, 320, 333, 336, 344, 351, 355, 363, 366, 374, 388, 393, 408, 412, 416, 431, 439, 439, 452, 468, 485, 510, 542, 548, 548, 579, 597, 610, 632]}, "(ζ, ζ, 0)": {"ζ = 0": [0, 0, 0, 83, 83, 97, 110, 126, 126, 133, 133, 133, 149, 154, 154, 185, 202, 202, 222, 251, 251, 258, 260, 263, 263, 266, 292, 295, 298, 317, 324, 324, 328, 335, 348, 351, 355, 362, 363, 365, 365, 372, 376, 385, 386, 428, 428, 438, 450, 454, 463, 463, 530, 548, 555, 555, 560, 587, 603, 616], "ζ = 1/3*": [61, 72, 86, 94, 97, 102, 107, 115, 119, 129, 131, 132, 143, 150, 160, 175, 180, 183, 225, 241, 248, 251, 258, 262, 269, 271, 278, 292, 298, 305, 311, 319, 324, 334, 338, 339, 355, 357, 362, 364, 368, 384, 391, 403, 410, 424, 430, 435, 442, 452, 467, 480, 520, 539, 545, 553, 576, 595, 609, 630], "ζ = 1/2": [77, 83, 92, 94, 95, 102, 102, 105, 119, 121, 136, 138, 152, 153, 163, 169, 170, 187, 221, 235, 245, 247, 257, 261, 264, 277, 285, 288, 294, 299, 308, 319, 320, 333, 336, 344, 351, 355, 363, 366, 374, 388, 393, 408, 412, 416, 431, 439, 439, 452, 468, 485, 510, 542, 548, 548, 579, 597, 610, 632]}, "(0, 0, ζ)": {"ζ = 0": [0, 0, 0, 83, 83, 97, 110, 126, 126, 133, 133, 133, 149, 154, 154, 185, 202, 202, 224, 251, 251, 260, 260, 263, 263, 267, 292, 292, 295, 317, 317, 324, 324, 328, 341, 355, 355, 362, 365, 365, 366, 372, 385, 385, 386, 428, 428, 433, 454, 454, 463, 463, 513, 555, 555, 560, 560, 587, 605, 616], "ζ = 3/4*": [56, 56, 98, 99, 99, 105, 116, 116, 118, 125, 125, 129, 145, 145, 150, 179, 185, 185, 233, 251, 251, 254, 265, 265, 269, 269, 282, 285, 285, 305, 305, 324, 329, 329, 342, 342, 343, 355, 364, 364, 377, 386, 395, 397, 397, 436, 436, 436, 446, 446, 466, 466, 513, 559, 559, 561, 570, 570, 611, 629], "ζ = 3/2": [77, 77, 84, 84, 100, 113, 114, 114, 120, 132, 132, 143, 143, 143, 165, 169, 169, 184, 229, 243, 243, 244, 258, 258, 271, 271, 273, 280, 280, 307, 307, 307, 307, 314, 331, 348, 352, 352, 356, 356, 385, 397, 403, 415, 415, 416, 416, 449, 449, 468, 472, 472, 501, 539, 568, 568, 571, 571, 620, 636]}}, "density_of_states": {"bin_width_cm-1": 40, "percent_of_modes": [0, 3, 10, 10, 6, 2, 12, 8, 11, 9, 7, 6, 2, 5, 4, 3]}, "mean_frequency_cm-1": 308, "mean_frequency_by_element_cm-1": {"Gd": 145, "Sc": 283, "O": 394}, "debye_temperature_of_the_mean_frequency_K": 591, "widest_gap_cm-1": 19, "branch_groups": [{"branches": 18, "range_cm-1": [0, 202], "kinetic_energy_percent": {"Gd": 89}}, {"branches": 34, "range_cm-1": [221, 485], "kinetic_energy_percent": {"O": 80, "Sc": 14}}, {"branches": 8, "range_cm-1": [501, 636], "kinetic_energy_percent": {"O": 95}}], "zero_point_energy_meV_per_atom": 57.3, "vibrational_free_energy_meV_per_atom": {"50 K": 57, "100 K": 55, "200 K": 45, "298 K": 27, "600 K": -67, "1000 K": -248}, "vibrational_entropy_J_per_K_mol_atoms": {"50 K": 1.4, "100 K": 5.4, "200 K": 14.1, "298 K": 21.5, "600 K": 37.1, "1000 K": 49.4}, "isochoric_heat_capacity_J_per_K_mol_atoms": {"50 K": 3.2, "100 K": 8.7, "200 K": 16.6, "298 K": 20.3, "600 K": 23.6, "1000 K": 24.4}, "isochoric_specific_heat_at_298_K_J_per_g_K": 0.332, "mean_on_site_force_constant_N_per_m": {"Gd": 246, "Sc": 240, "O": 159}, "rms_displacement_along_one_axis_at_298_K_Å": {"Gd": 0.064, "Sc": 0.067, "O": 0.078}, "rms_displacement_along_one_axis_at_0_K_Å": {"Gd": 0.03, "Sc": 0.04, "O": 0.055}, "rms_displacement_by_axis_at_298_K_Å": {"Gd": {"c": 0.068, "perpendicular to c": 0.062}, "Sc": {"c": 0.069, "perpendicular to c": 0.066}, "O": {"c": 0.083, "perpendicular to c": 0.076}}}, "structure": {"cell": {"a": 9.583, "c": 11.069}, "sites": [["Gd", "18f", 0.0408, 0.2669, 0.2057], ["Sc", "3a", 0, 0, 0], ["Sc", "3b", 0, 0, 0.5], ["O", "18f", 0.0277, 0.1845, 0.8814], ["O", "18f", 0.0281, 0.2074, 0.404]], "relaxed_in": "r²SCAN", "starting_structure": "a guess, made by putting other elements into another crystal's structure, and relaxing or resizing it with learned potentials"}, "ground_state": {"method": "r²SCAN", "program": "dft", "energy_above_hull_meV_per_atom": 0, "magnetic_order": "antiferromagnetic"}, "notes_on_the_results": {"notes": ["The optical frequencies at Γ are without the shift of the longitudinal modes, which takes none above the highest.", "The zone's boundary is listed only where a wave doubles the cell. The softest mode there has 84% of its kinetic energy on Gd and 11% on O.", "The forces are those of its calculated antiferromagnetic order at 0 K."]}, "run_times": {"this_property": ["r²SCAN single point (20 atoms, 32 k-points, spin-polarised): 23 s on 4 vCPUs (AMD EPYC).", "r²SCAN single point, 95 runs (spin-polarised): from 12 s (20 atoms, 32 k-points) to 52 s (40 atoms, 16 k-points) on 16 vCPUs (AMD EPYC), summing to 55 min.", "PBEsol single point (20 atoms, 32 k-points, spin-polarised): 11 s on 4 vCPUs (AMD EPYC).", "PBEsol single point (20 atoms, 128 k-points, spin-polarised): 18 s on 16 vCPUs (AMD EPYC).", "PBEsol relaxation (20 atoms, 32 k-points, spin-polarised, 6 steps): 10 s on 16 vCPUs (AMD EPYC).", "PBEsol single point with band energies, 3 runs (20 atoms, 128 k-points, spin-polarised): from 17 s (bands at 7 k-points) to 38 s (bands at 55 k-points) on 16 vCPUs (AMD EPYC), summing to 75 s.", "PBEsol DFPT permittivity and Born charges with their ground state (20 atoms, 54 k-points, spin-polarised): 3.0 min on 16 vCPUs (AMD EPYC).", "phonopy, phonon spectrum and thermal properties from given force constants (20 atoms): 5 s on 4 vCPUs (AMD EPYC).", "phonopy, phonon density of states from given force constants (20 atoms): 2 s on 4 vCPUs (Intel Xeon).", "phonopy, phonon dispersion from given force constants (20 atoms): 2 s on 4 vCPUs (Intel Xeon).", "Together these used 16 vCPU-hours."]}}